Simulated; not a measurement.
{"material": "Pm-3m SrZrO₃(110) on F-43m InP(110)", "family": "junctions of semiconductors and insulators", "design": {"substrate": "InP", "film": "SrZrO3 Pm-3m", "fit": 1}, "method": "One abrupt interface between two stoichiometric slabs in vacuum, at 0 K, with the film strained to the substrate. Indices are on the axes of each space group's standard setting. Each crystal was relaxed beforehand in r²SCAN+rVV10 in VASP. The learned potential PET-MAD ranked its faces and endings, and with D3 chose the arrangement, and but for magnetic metals and some other magnets set the film's thinning and inner displacements and each slab's far face, which DFT holds as they are. r²SCAN+rVV10 in our DFT code (PAW, 480 eV, dipole correction) relaxed up to 6 Å on each side of the interface, and the same atoms of each slab alone, for up to three pairs of endings. The values are those of the pair with the highest work of separation less the cost of its two cuts, which is the potential's less what the bare slabs gain in DFT. Band edges are those of the unstrained bulk crystals in HSE06, plus any spin–orbit shift from r²SCAN in VASP, lined up by the atoms' potentials in each slab's middle, and followed to the interface along any field there.", "check_against_measurements": {"summary": "The valence offsets were compared with published measurements on 103 pairs, whatever face was measured, and the conduction offsets on 40, many of them derived from measured gaps. They were 0.91 and 0.93 eV off (root mean square). Half of the valence offsets were within 0.38 eV, but 19 missed by over 1 eV, and the worst by 3.9 eV. Sorted afterwards, those with a face that is said to be made neutral by a partly filled plane, or with a warning of a field, did no better than predicting no change, and those with a gap of over 6 eV were about 1.2 eV off. The work and the dipole are unchecked. About a fifth of the library was added after this comparison: most of its magnets, ordered alloys and semimetals, every crystal of over 24 atoms, and those with Pr, Nd or a noble gas.", "properties": {"valence offset": {"bar": "missed, with a mean error in a change of 0.92 eV, against a bar of 0.35 and 1.76 for predicting no change", "least_change_taken_as_resolved": "0.95 eV"}, "conduction offset": {"bar": "missed, with a mean error in a change of 0.70 eV, against a bar of 0.35 and 1.42 for predicting no change", "least_change_taken_as_resolved": "0.95 eV"}}}, "known_limit": "Our DFT code often warns that a k-mesh, which is shifted off Γ, lacks the crystal's symmetry. For 107 bulk crystals with that warning, the HSE06 gaps were within 0.1 eV of VASP's. Its effect on the slabs is untested.", "warnings": ["Nothing tests how far the two crystals would react in time, or whether this interface could be grown. Other faces, endings or oxygen contents can give very different values."], "caution": "Some of these results are doubtful; see the notes after them.", "substrate": {"formula": "InP", "space_group": "F-43m", "lattice_lengths_A": [5.886, 5.886, 5.886], "face": "(110)", "cells_in_the_ending": 1, "outer_planes_before_relaxing": "InP, InP at 2.1 Å", "on_the_relaxed_bare_face": "each element's outermost atom lies at a depth of 0.0 Å for P and 0.7 Å for In", "hse06_gap_eV": 1.38, "r2scan_rvv10_gap_without_spin_orbit_coupling_eV": 1.06, "spin_orbit_coupling_included": true, "bare_ionisation_energy_eV": 5.62, "bare_electron_affinity_eV": 4.24}, "film": {"formula": "SrZrO3", "space_group": "Pm-3m", "lattice_lengths_A": [4.14, 4.14, 4.14], "face": "(110)", "cells_in_the_ending": 1, "outer_planes_before_relaxing": "O, SrZrO at 1.5 Å, O₂ at 2.9 Å (the cut goes through a plane of O₂, and leaves it partly filled, with O)", "on_the_relaxed_bare_face": "each element's outermost atom lies at a depth of 0.0 Å for O, 0.9 Å for Sr and 0.9 Å for Zr", "note": "The lattice lengths are the unstrained crystal's, and the bare levels the strained film's.", "hse06_gap_eV": 4.85, "r2scan_rvv10_gap_without_spin_orbit_coupling_eV": 3.9, "spin_orbit_coupling_included": true, "bare_ionisation_energy_eV": 7.01, "bare_electron_affinity_eV": 2.16}, "fit": "1 cell of SrZrO₃(110) on 1 of InP(110), with [001] along [1-10], in 24.5 Å² and 57 atoms; the film is strained by +0.5% and +0.5% in the plane and −0.3% along its normal", "values": {"valence_offset_eV": -2.85, "conduction_offset_eV": 0.61, "work_of_separation_J_per_m2": 1.34, "shortest_distance_across_A": 2.13, "interface_dipole_eV": -1.46, "alignment": "straddling (type I), with the lower conduction edge in InP and the higher valence edge in InP"}, "standard_errors": {}, "definitions": {"valence_offset_eV": "The film's valence edge less the substrate's.", "conduction_offset_eV": "The film's conduction edge less the substrate's.", "work_of_separation_J_per_m2": "The energy to part the interface into two relaxed slabs, with the film still strained.", "shortest_distance_across_A": "The shortest distance between an atom of the substrate and one of the film.", "interface_dipole_eV": "How far joining raises the film's levels against the substrate's, from where a common vacuum level puts them."}, "search": ["the learned potential PET-MAD, with D3's dispersion, relaxed 32 placings, and has a work of separation of 1.35 J/m² for this one", "InP ends, before relaxing and in one cell of its face, in InP, InP at 2.1 Å", "SrZrO₃ ends, before relaxing and in one cell of its face, in O, SrZrO at 1.5 Å, O₂ at 2.9 Å (the cut goes through a plane of O₂, and leaves it partly filled, with O)"], "other_endings": [], "bonding": "shortest distance across 2.13 Å (O–In, the film's atom first); contacts within 1.17 times their covalent radii and 0.7 Å of both atoms' shortest: O–In 4.1 per nm² at 2.13 Å, Sr–P 4.1 per nm² at 3.05 Å", "structure": {"cell_A": [[4.162, 0.0, 0.0], [0.0, 5.886, 0.0], [0.0, 0.0, 56.0]], "symbols": "In P In P In P In P In P In P In P In P In P In P In P O Sr Zr O O O Sr Zr O O O Sr Zr O O O Sr Zr O O O Sr Zr O O O Sr Zr O O O Sr Zr O O", "substrate_atoms": 22, "positions_from_the_learned_potential_A": [[4.16, 5.47, 7.65], [2.08, 4.23, 6.99], [2.08, 2.93, 9.21], [0.0, 1.47, 9.31], [0.0, 5.87, 11.4], [2.08, 4.38, 11.34], [2.08, 2.94, 13.45], [0.0, 1.47, 13.45], [0.0, 0.0, 15.53], [2.08, 4.41, 15.53], [2.08, 2.94, 17.61], [0.0, 1.47, 17.61], [0.0, 0.0, 19.69], [2.08, 4.41, 19.69], [2.08, 2.94, 21.77], [0.0, 1.47, 21.77], [4.16, 5.87, 23.83], [2.08, 4.4, 23.86], [2.07, 2.94, 25.98], [4.15, 1.48, 25.88], [4.15, 5.73, 27.79], [2.07, 4.26, 28.15], [4.14, 0.65, 49.01], [2.05, 5.37, 48.16], [4.13, 2.34, 48.09], [2.05, 2.79, 48.27], [4.13, 4.34, 46.96], [4.14, 1.46, 46.34], [2.05, 2.38, 45.07], [4.13, 5.45, 45.27], [2.05, 5.58, 45.23], [4.13, 1.07, 43.77], [4.13, 4.01, 43.77], [2.05, 5.48, 42.31], [4.13, 2.54, 42.31], [2.05, 2.54, 42.31], [4.13, 4.01, 40.85], [4.13, 1.07, 40.85], [2.05, 2.54, 39.39], [4.13, 5.48, 39.39], [2.05, 5.48, 39.39], [4.13, 1.07, 37.93], [4.13, 4.01, 37.93], [2.05, 5.48, 36.47], [4.13, 2.54, 36.47], [2.05, 2.54, 36.47], [4.13, 4.01, 35.01], [4.13, 1.07, 35.01], [2.05, 2.4, 33.66], [4.14, 5.49, 33.54], [2.05, 5.54, 33.56], [4.14, 1.43, 32.41], [4.13, 4.5, 31.72], [2.06, 5.77, 30.8], [4.14, 2.59, 30.78], [2.05, 2.55, 31.11], [4.14, 0.98, 29.59]], "relaxed_positions_A": [[4.16, 5.47, 7.65], [2.08, 4.23, 6.99], [2.08, 2.93, 9.21], [0.0, 1.47, 9.31], [0.0, 5.87, 11.4], [2.08, 4.38, 11.34], [2.08, 2.94, 13.45], [0.0, 1.47, 13.45], [0.0, 0.0, 15.53], [2.08, 4.41, 15.53], [2.08, 2.94, 17.61], [0.0, 1.47, 17.61], [0.0, 0.0, 19.69], [2.08, 4.41, 19.69], [2.08, 2.94, 21.77], [0.0, 1.47, 21.77], [4.16, 5.87, 23.83], [2.08, 4.4, 23.87], [2.07, 2.94, 25.99], [4.15, 1.48, 25.89], [4.15, 5.73, 27.8], [2.07, 4.25, 28.17], [4.14, 0.65, 49.02], [2.06, 5.37, 48.17], [4.14, 2.34, 48.1], [2.06, 2.79, 48.28], [4.14, 4.33, 46.97], [4.14, 1.46, 46.35], [2.06, 2.38, 45.08], [4.14, 5.45, 45.28], [2.06, 5.57, 45.24], [4.14, 1.07, 43.78], [4.14, 4.01, 43.78], [2.06, 5.48, 42.32], [4.14, 2.54, 42.32], [2.06, 2.54, 42.32], [4.14, 4.01, 40.86], [4.14, 1.07, 40.86], [2.06, 2.54, 39.4], [4.14, 5.48, 39.4], [2.06, 5.48, 39.4], [4.14, 1.07, 37.94], [4.14, 4.01, 37.94], [2.06, 5.48, 36.48], [4.14, 2.54, 36.48], [2.06, 2.54, 36.48], [4.14, 4.01, 35.02], [4.14, 1.07, 35.02], [2.06, 2.4, 33.67], [4.14, 5.49, 33.54], [2.06, 5.52, 33.58], [4.14, 1.43, 32.43], [4.14, 4.51, 31.72], [2.06, 5.78, 30.8], [4.14, 2.59, 30.79], [2.06, 2.56, 31.13], [4.14, 0.99, 29.6]], "largest_force_eV_per_A": 0.071}, "notes_on_the_results": {"warnings": ["SrZrO₃'s bare levels, and so the dipole, are those of its partly filled plane, and may be far from a real surface's. So may the line-up, where the crystals hardly bond."]}, "run_times": ["structure search with the learned potential PET-MAD and D3 (57 atoms): 112 s on 16 vCPUs (AMD EPYC).", "r²SCAN+rVV10 potentials and edges of a bulk crystal in our DFT code, 2 runs (2 to 5 atoms): 4 to 13 s each on 16 vCPUs (AMD EPYC, Intel Xeon).", "HSE06 band edges of a bulk crystal in our DFT code, 2 runs (2 to 5 atoms): 7 to 19 s each on 16 vCPUs (AMD EPYC, Intel Xeon).", "r²SCAN+rVV10 relaxation of a slab in our DFT code, 3 runs (22 to 57 atoms): 33 to 132 s each on 16 vCPUs (AMD EPYC).", "r²SCAN+rVV10 single point of a slab in our DFT code, 3 runs (22 to 57 atoms): 9 to 50 s each on 16 vCPUs (AMD EPYC)."]}